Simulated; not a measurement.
{"property": "nucleation of a metal on a surface: a small cluster, flat against heaped", "metal": "Au", "atoms": 4, "substrate": "monolayer 1T-HfS₂", "series": ["Au clusters on monolayer 1T-HfS₂, by the number of atoms", "Clusters of 4 atoms on monolayer 1T-HfS₂, by the metal", "Clusters of 4 Au atoms, by the substrate"], "slab": "It's one free-standing layer. Its cell has 48 atoms.", "method": "Plane-wave PAW DFT, with a dipole correction, a 2×2 k-mesh and 0.03 eV of Gaussian smearing, from which the energies are extrapolated to none. r²SCAN+rVV10 (cutoff 450 eV) chose the structures. PBEsol (420 eV) and rev-vdW-DF2 (420 eV) relaxed those again wherever they give a value, with no wider search. Each of these has its own lattice constant. HSE06+D3(BJ) (420 eV) gives single points on r²SCAN+rVV10's structures. In the DFT code each final energy had a search for lower electronic states with collinear spins, which doesn't try every magnetic order. There is no spin–orbit, zero-point or thermal term, and no vibrations were calculated. The free atom is in each method's lowest state, which needn't be the real atom's.", "search": "The learned potentials PET-MAD-S v1.6.0 and PET-OMat-S v1.0.0 (with D3) and a third one relaxed 482 random, grown and altered starts, and any that split or came within 4.3 Å of its periodic image was dropped. r²SCAN+rVV10 at 450 eV on a 1×1 k-mesh shifted off Γ began to relax 11 of their low structures, and went on with 4, of which 2 had the full settings. A potential also chose some of the relaxations' steps, but every structure here ends on DFT's own forces (at most 0.06 eV/Å, or 0.08 in the other relaxed methods).", "definitions": "A cluster is heaped if an atom sits on top of others, or stands over 1.2 Å above one and clearly further from the slab, so an upright one counts. Any other is called flat, and can be tilted, puckered or even three-dimensional. Either may be a saddle. One under which a bond of the slab has parted counts apart, as reacted. Reactions, alloying and defects weren't searched for. But for their difference, the energies are of the lower of flat and heaped, and a positive binding is a gain.", "known_errors": "This method missed our own marks against measurements. In r²SCAN+rVV10, dimers' binding on metals had a median error of 47% (0.09 eV; always guessing the measured median gives 34%), too strong in 6 of 14, with the right sign in 10 of 11 changes over 0.1 eV. Lone atoms' binding, nearly all on metals, had a median error of 26% (0.53 eV; always guessing the measured median gives 15%), too strong in 21 of 26, with the right sign in 48 of 62 changes over 0.1 eV. Whether the flat cluster of six is the lower gave the observed wetting in 50 of 59 pairs, and wrongly said 'wets' in 9 and 'does not wet' in 0, while guessing that metals alone are wetted gets 50. No nitride, silica or passivated face was among these. A search of twice the effort from another seed, on 25 random pairs of this sort, ended over 0.1 eV lower for 8 of 129 structures and as much higher for 1 (by at most 1.2 eV, or 11% of that one's binding against free atoms). It found 6 forms that the first hadn't, and missed 3. With a denser mesh (and a metal one layer thicker) or a wider sheet, the binding per atom of 12 clusters of four against free atoms moved by at most 0.09 eV (2%). Heaped less flat moved by at most 0.11 eV (10% of its mean size), but for one case whose new search missed the lowest heap, by 2.0 eV.", "doubts": ["Some of these results are doubtful; see the notes after them."], "energies_eV": {"binding per atom, against lone adatoms": {"r²SCAN+rVV10": 1.09, "PBEsol": 0.58, "rev-vdW-DF2": 0.97, "HSE06+D3(BJ)": 1.07}, "binding of the last atom, against a lone adatom": {"r²SCAN+rVV10": 1.36, "PBEsol": 0.75, "rev-vdW-DF2": 1.17}, "energy per atom over the bulk metal": {"r²SCAN+rVV10": 1.49, "PBEsol": 1.36, "rev-vdW-DF2": 1.24}, "binding per atom, against free atoms": {"r²SCAN+rVV10": 2.33, "PBEsol": 2.38, "rev-vdW-DF2": 2.13, "HSE06+D3(BJ)": 2.13}, "binding against two clusters, of 2 and 2 atoms": {"r²SCAN+rVV10": 1.39, "PBEsol": 1.29, "rev-vdW-DF2": 1.17, "HSE06+D3(BJ)": 1.21}}, "agreement_on_the_sign": {"binding per atom, against lone adatoms": "all 4 methods agree"}, "forms_not_found": {"flat": "Of the flat structures that r²SCAN+rVV10 followed, 2 became heaped."}, "structures_in_r²SCAN+rVV10": {"surface_cell_ang": [[14.53, 0.0], [7.27, 12.59]], "heaped": {"shape": "planar", "raised_atoms": 2, "distances_between_neighbours_ang": [2.52, 2.55, 2.63, 2.71], "each_atom's_nearest_in_the_slab_ang": ["S 3.73", "S 2.41", "S 2.28", "S 4.83"], "heights_over_the_clean_slab's_highest_atom_but_H_ang": [3.24, 1.8, 2.18, 4.72], "largest_move_of_a_slab_atom_but_H_ang": 0.49, "bader_charge_e": -0.14, "atoms'_Hirshfeld_moments_muB": [0.0, 0.0, 0.0, 0.0], "moment_of_the_cell_muB": 0.0, "highest_filled_and_lowest_empty_level_on_the_mesh_from_the_vacuum_eV": [-5.84, -5.03], "binding_within_the_cluster_lifted_off_and_frozen_eV": 6.64, "binding_of_that_frozen_cluster_to_the_slab_eV": 2.67, "distance_to_its_periodic_image_ang": 10.8, "atoms_from_its_middle_ang": ["Au -0.57 0.33 0.26", "Au -2.35 1.35 -1.19", "Au 1.60 -0.92 -0.80", "Au 1.32 -0.76 1.73"], "nearest_slab_atoms_ang": ["S 1.89 -1.09 -3.05", "S -3.83 2.21 -2.89", "Hf -1.79 1.03 -3.93", "S -1.75 -1.27 -2.90", "S 0.22 2.15 -2.90"]}}, "states_in_HSE06+D3(BJ)": {"heaped": {"moment_of_the_cell_muB": 0.0, "highest_filled_and_lowest_empty_level_on_the_mesh_from_the_vacuum_eV": [-5.92, -4.82]}, "clean slab": {"band_edges_from_the_vacuum_on_a_3x3_mesh_through_Gamma_eV": [-7.02, -4.89]}}, "lone_adatom": {"binding_against_the_free_atom_eV": {"r²SCAN+rVV10": 1.24, "PBEsol": 1.79, "rev-vdW-DF2": 1.16, "HSE06+D3(BJ)": 1.05}, "in_r²SCAN+rVV10": {"each_atom's_nearest_in_the_slab_ang": ["S 2.39, S 2.39, S 2.39"], "heights_over_the_clean_slab's_highest_atom_but_H_ang": [0.76], "largest_move_of_a_slab_atom_but_H_ang": 0.24, "bader_charge_e": 0.11, "atoms'_Hirshfeld_moments_muB": [0.0], "moment_of_the_cell_muB": 0.0, "work_function_eV": 4.86}}, "free_atom's_unpaired_electrons": {"r²SCAN+rVV10": 1.0, "PBEsol": 1.0, "rev-vdW-DF2": 1.0, "HSE06+D3(BJ)": 1.0}, "bulk_metal_cohesive_energy_eV": {"r²SCAN+rVV10": 3.82, "PBEsol": 3.73, "rev-vdW-DF2": 3.37}, "clean_slab_in_r²SCAN+rVV10": {"band_edges_from_the_vacuum_on_a_3x3_mesh_through_Gamma_eV": [-6.71, -5.08]}, "other_runs": "Those of the lone adatom, the clean slab and the other references are in this pair's record of two atoms, and each smaller cluster's in its own.", "notes_on_the_results": {"doubts": ["With 1 Au a reacted structure lies lower in r²SCAN+rVV10, so the intact ones that the energies use are only metastable.", "The program questioned the state or energy of the lone adatom in HSE06+D3(BJ) (excitonic_instability)."]}, "run_times": ["relaxations with a learned potential, and not DFT, 4 runs (52 atoms): 2 to 19 s each on one shared H100.", "search for a cluster's structures on the learned potential PET-MAD-S v1.6.0 (52 atoms): 125 s on 8 vCPUs (Intel Xeon).", "search for a cluster's structures on the learned potential PET-OMat-S v1.0.0 (52 atoms): 180 s on 8 vCPUs (AMD EPYC).", "r²SCAN+rVV10 points of a first look at a cluster (first steps chosen on PET-MAD-S v1.6.0, corrected to them), in the DFT code, 3 runs (52 atoms): 221 to 338 s each on 8 vCPUs (AMD EPYC 9755).", "r²SCAN+rVV10 points of a first look at a cluster (first steps chosen on PET-OMat-S v1.0.0, corrected to them), in the DFT code, 2 runs (52 atoms): 187 to 314 s each on 8 vCPUs (AMD EPYC 9755).", "r²SCAN+rVV10 points of a first look at a cluster, in the DFT code, 6 runs (52 atoms): 165 to 241 s each on 8 vCPUs (AMD EPYC 9755, Intel Xeon).", "r²SCAN+rVV10 points that relax a cluster, in the DFT code, 2 runs (52 atoms): 50 s each on 8 vCPUs (AMD EPYC 9755, Intel Xeon).", "r²SCAN+rVV10 points that relax a cluster (first steps chosen on PET-OMat-S v1.0.0, corrected to them), in the DFT code (52 atoms): 107 s on 8 vCPUs (Intel Xeon).", "r²SCAN+rVV10 points that relax a cluster, with the search for lower states, in the DFT code, 2 runs (52 atoms): 274 to 573 s each on 16 vCPUs (AMD EPYC, AMD EPYC 9755).", "PBEsol points that relax a cluster, with the search for lower states, in the DFT code (52 atoms): 196 s on 16 vCPUs (Intel Xeon).", "rev-vdW-DF2 points that relax a cluster, with the search for lower states, in the DFT code (52 atoms): 149 s on 16 vCPUs (AMD EPYC).", "HSE06+D3(BJ) single point of a cluster on its slab, with the search for lower states, in the DFT code (52 atoms): 1,009 s on 32 vCPUs (Intel Xeon).", "r²SCAN+rVV10 single points of a cluster lifted off its slab, with the search for lower states, in the DFT code (4 atoms): 86 s on 8 vCPUs (Intel Xeon)."]}